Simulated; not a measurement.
{"formula": "Zn4(P2Se6)3", "space_group": "C2/m", "property": "effective masses", "method": {"name": "r²SCAN+rVV10 without spin–orbit coupling or phonons, as the bare bands' conductivity masses, averaged over each edge's carriers at 300 K", "program": "The DFT code and BoltzTraP2 26.3.1", "known_error": "In our tests against HSE06 with spin–orbit coupling, r²SCAN's mean masses were 8% off for the electrons of 12 semiconductors and 13% off for the holes of nine, which were mostly too light."}, "notes": ["The layers lie in the ab plane.", "A carrier's mass is the harmonic mean over directions.", "The distance to the next band is the least at one k-point, among the states within 0.1 eV of the edge.", "Coordinates of k are in the reciprocal axes of the conventional cell."], "caution": "The crystal's structure or ground state is in some doubt; see the notes after the results.", "values": {"electron_mass_mₑ": 1.9, "electron_masses_by_direction_mₑ": {"at 7° from a": 1.2, "along b": 1.8, "at 7° from the normal to the ab plane": 5.0}, "electron_mass_within_layers_mₑ": 1.4, "electron_density_of_states_mass_mₑ": 1.8, "effective_density_of_conduction_states_at_300_K_per_cm3": 6.2e+19, "conduction_bottom_at": "Γ", "distance_to_the_next_conduction_band_eV": 0.2, "hole_mass_mₑ": 1.2, "hole_masses_by_direction_mₑ": {"along b": 0.53, "at 34° from the normal to the ab plane": 1.8, "at 15° from [10−1]": 6.3}, "hole_mass_within_layers_mₑ": 0.92, "hole_density_of_states_mass_mₑ": 2.1, "effective_density_of_valence_states_at_300_K_per_cm3": 7.6e+19, "valence_top_at": "zone-boundary point k = (1, 0, 0)", "distance_to_the_next_valence_band_eV": 0.11}, "structure": {"cell": {"a": 19.1, "b": 11.138, "c": 6.776, "beta": 95.94}, "sites": [["Zn", "8j", 0.1258, 0.174, 0.1812], ["P", "4i", 0.0235, 0, 0.8544], ["P", "4i", 0.2794, 0, 0.1279], ["P", "4i", 0.3754, 0, 0.7873], ["Se", "4i", 0.0751, 0, 0.352], ["Se", "4i", 0.2553, 0, 0.7879], ["Se", "4i", 0.3983, 0, 0.1258], ["Se", "8j", 0.0817, 0.1665, 0.8301], ["Se", "8j", 0.0809, 0.3469, 0.3526], ["Se", "8j", 0.2525, 0.1676, 0.266]], "relaxed_in": "r²SCAN+rVV10", "starting_structure": "a guess, made by putting other elements into another crystal's structure, and relaxing or resizing it with learned potentials"}, "ground_state": {"method": "r²SCAN+rVV10", "program": "dft", "energy_above_hull_meV_per_atom": 9, "magnetic_order": "none"}, "notes_on_the_results": {"notes": ["The remaining notes are on the crystal's structure and ground state.", "At its size, the gap in r²SCAN+rVV10 is typically 20 to 40% too narrow, by our tests, and can be under half the real one."]}, "run_times": {"this_property": ["r²SCAN+rVV10 single point with band energies, 6 runs (28 atoms, 12 k-points): from 29 s (bands at 26 k-points) to 6.0 min (bands at 320 k-points) on 16 vCPUs (Intel Xeon), summing to 18 min.", "BoltzTraP2, band interpolation and Boltzmann transport (28 atoms, 7 bands, 508 irreducible k-points): 10 s on 4 vCPUs (AMD EPYC).", "Together these used 4.9 vCPU-hours."]}}